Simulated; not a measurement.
{"material": "P6/mmm YB₂(11-20) on I-42d AgInS₂(110)", "family": "metals on semiconductors and insulators", "design": {"substrate": "AgInS2", "film": "YB2", "fit": 1}, "method": "One abrupt interface between two stoichiometric slabs in vacuum, at 0 K, with the film strained to the substrate. Indices are on the axes of each space group's standard setting. Each crystal was relaxed beforehand in r²SCAN+rVV10 in VASP. The learned potential PET-MAD ranked its faces and endings, and with D3 chose the arrangement, and but for magnetic metals and some other magnets set the film's thinning and inner displacements and each slab's far face, which DFT holds as they are. r²SCAN+rVV10 in our DFT code (PAW, 480 eV, dipole correction) relaxed up to 6 Å on each side of the interface, and the same atoms of each slab alone, for up to three pairs of endings. The values are those of the pair with the highest work of separation less the cost of its two cuts, which is the potential's less what the bare slabs gain in DFT. Band edges are those of the unstrained bulk crystals in HSE06, plus any spin–orbit shift from r²SCAN in VASP, lined up by the atoms' potentials in each slab's middle, and followed to the interface along any field there.", "check_against_measurements": {"summary": "The barriers were compared with published measurements on 249 pairs, whatever face was measured and with a pair's two barriers related by its measured gap, and were 0.45 eV off for electrons and 0.53 for holes (root mean square), with the largest misses on wide gaps. Their differences between two substrates under one metal beat predicting none, though for electrons only narrowly without the gaps of over 5 eV, but those between two metals on one substrate didn't: they were 0.44 eV off against 0.38, though 70% of those measured at 0.2 eV or more had the right sign. The works were compared with those of 62 pairs, mostly from liquid drops on ceramics or glass and then raised by 28% (the median by which the solid metals' calculated surface energies exceed their liquids' measured surface tensions), and were 0.76 J/m² too high on average, most of all on nitrides, SiC and diamond, and their differences were worse than predicting none (1.04 against 0.54 J/m²). The dipole is unchecked. Where two metals' barriers were calculated to differ by 0.65 eV or more, the measured difference was typically a third of that, so a ranking of metals is the calculation's, and may not hold in real contacts. The 25 electron barriers that were calculated at 0.6 eV or less, with 1.5 eV or more for holes, were 0.5 eV too low on average. About a fifth of the library was added after this comparison: most of its magnets, ordered alloys and semimetals, every crystal of over 24 atoms, and those with Pr, Nd or a noble gas. Eleven electron barriers with those metals, seven of them Cr's, were then 0.77 eV off, or 0.43 without Cr on BN, which was 2.2 eV too low. Three more were stopped unfinished.", "properties": {"electron barrier": {"bar": "missed, with an error in a change of substrate of 0.63 eV, against a bar of 0.40 and 1.31 for predicting no change", "least_change_taken_as_resolved": "0.65 eV"}, "hole barrier": {"bar": "missed, with an error in a change of substrate of 0.80 eV, against a bar of 0.40 and 1.71 for predicting no change", "least_change_taken_as_resolved": "0.8 eV"}}, "failed": {"a barrier's change between two metals on one substrate": "an error of 0.44 eV, against a bar of 0.40 and 0.38 for predicting no change", "work of separation": "an error in a change of 1.04 J/m², against a bar of 0.45 and 0.54 for predicting no change"}}, "known_limit": "Against measurements of liquid metals on crystals with a gap, this method's works of separation did worse than predicting no change. They are those of ideal, clean faces, and can be many times the measured ones, above all on diamond, SiC and nitrides. Our DFT code often warns that a k-mesh, which is shifted off Γ, lacks the crystal's symmetry. For 107 bulk crystals with that warning, the HSE06 gaps were within 0.1 eV of VASP's. Its effect on the slabs is untested.", "warnings": ["Nothing tests how far the two crystals would react in time, or whether this interface could be grown. Other faces, endings or oxygen contents can give very different values."], "caution": "Some of these results are doubtful; see the notes after them.", "substrate": {"formula": "AgInS2", "space_group": "I-42d", "lattice_lengths_A": [5.877, 5.877, 11.228], "face": "(110)", "cells_in_the_ending": 1, "outer_planes_before_relaxing": "AgInS₂, AgInS₂ at 2.1 Å", "on_the_relaxed_bare_face": "each element's outermost atom lies at a depth of 0.0 Å for S, 1.0 Å for In and 1.0 Å for Ag", "hse06_gap_eV": 1.45, "r2scan_rvv10_gap_without_spin_orbit_coupling_eV": 0.78, "spin_orbit_coupling_included": true, "bare_ionisation_energy_eV": 6.35, "bare_electron_affinity_eV": 4.9}, "film": {"formula": "YB2", "space_group": "P6/mmm", "lattice_lengths_A": [3.296, 3.296, 3.86], "face": "(11-20)", "cells_in_the_ending": 1, "outer_planes_before_relaxing": "YB₂, YB₂ at 1.6 Å", "on_the_relaxed_bare_face": "each element's outermost atom lies at a depth of 0.0 Å for Y and 0.4 Å for B", "note": "The lattice lengths are the unstrained crystal's, and the bare levels the strained film's.", "bare_work_function_eV": 3.03}, "fit": "6 cells of YB₂(11-20) on 3 of AgInS₂(110), with [1-10-1] along [1-11], in 140.0 Å² and 258 atoms; the film is strained by +4.5% and +1.4% in the plane and −0.8% along its normal", "values": {"electron_barrier_eV": 0.01, "hole_barrier_eV": 1.44, "work_of_separation_J_per_m2": 2.12, "shortest_distance_across_A": 1.89, "interface_dipole_eV": -1.87}, "standard_errors": {"electron_barrier_eV": 0.2, "hole_barrier_eV": 0.2, "interface_dipole_eV": 0.2}, "definitions": {"electron_barrier_eV": "The substrate's conduction edge less the Fermi level.", "hole_barrier_eV": "The Fermi level less the substrate's valence edge.", "work_of_separation_J_per_m2": "The energy to part the interface into two relaxed slabs, with the film still strained.", "shortest_distance_across_A": "The shortest distance between an atom of the substrate and one of the film.", "interface_dipole_eV": "How far joining raises the film's levels against the substrate's, from where a common vacuum level puts them.", "standard_errors": "Rough allowances for tied endings, a field in a slab, charge in r²SCAN's bands or a semimetal's gap on the k-mesh. They aren't statistical, and leave out the method's own error."}, "search": ["the learned potential PET-MAD, with D3's dispersion, relaxed 32 placings, and has a work of separation of 2.37 J/m² for this one", "AgInS₂ ends, before relaxing and in one cell of its face, in AgInS₂, AgInS₂ at 2.1 Å", "YB₂ ends, before relaxing and in one cell of its face, in YB₂, YB₂ at 1.6 Å"], "other_endings": [], "bonding": "shortest distance across 1.89 Å (B–S, the film's atom first); contacts within 1.17 times their covalent radii and 0.7 Å of both atoms' shortest: B–S 4.3 per nm² at 1.89–1.97 Å, B–In 2.9 per nm² at 2.22–2.60 Å, B–Ag 1.4 per nm² at 2.25–2.34 Å, Y–Ag 1.4 per nm² at 3.00–3.14 Å, Y–S 0.7 per nm² at 3.01 Å", "structure": {"cell_A": [[6.985, 0.0, 0.0], [0.865, 20.04, 0.0], [0.0, 0.0, 46.08]], "symbols": "S Ag In S S Ag In S S Ag In S S Ag In S S Ag In S S Ag In S S Ag In S S Ag In S S Ag In S S Ag In S S Ag In S S Ag In S S Ag In S S Ag In S S Ag In S S Ag In S S Ag In S S Ag In S S Ag In S S Ag In S S Ag In S S Ag In S S Ag In S S Ag In S S Ag In S S Ag In S S Ag In S S Ag In S S Ag In S S Ag In S S Ag In S S Ag In S S Ag In S Y B B Y B B Y B B Y B B Y B B Y B B Y B B Y B B Y B B Y B B Y B B Y B B Y B B Y B B Y B B Y B B Y B B Y B B Y B B Y B B Y B B Y B B Y B B Y B B Y B B Y B B Y B B Y B B Y B B Y B B Y B B Y B B Y B B Y B B Y B B Y B B Y B B Y B B Y B B Y B B Y B B Y B B", "substrate_atoms": 132, "positions_from_the_learned_potential_A": [[2.33, 0.76, 6.57], [2.69, 2.94, 7.62], [1.3, 19.82, 7.58], [4.9, 4.12, 7.08], [5.76, 0.76, 9.1], [3.2, 0.15, 8.85], [5.97, 3.22, 9.1], [1.25, 4.23, 9.21], [4.82, 4.1, 11.13], [0.89, 20.0, 11.2], [2.47, 3.36, 11.18], [2.4, 0.87, 11.19], [1.37, 4.21, 13.21], [5.96, 3.34, 13.26], [3.49, 0.0, 13.26], [5.83, 0.8, 13.3], [2.34, 0.8, 15.29], [2.47, 3.34, 15.33], [6.98, 0.0, 15.33], [4.86, 4.21, 15.38], [5.88, 0.87, 17.37], [3.49, 0.0, 17.41], [5.96, 3.34, 17.41], [1.32, 4.14, 17.45], [4.81, 4.14, 19.45], [6.98, 0.0, 19.49], [2.47, 3.34, 19.49], [2.39, 0.87, 19.53], [1.37, 4.21, 21.53], [5.96, 3.34, 21.57], [3.49, 0.0, 21.57], [5.83, 0.8, 21.61], [2.27, 0.93, 23.48], [2.73, 3.56, 23.51], [0.92, 19.91, 23.53], [5.14, 4.27, 23.82], [5.83, 1.0, 25.33], [3.32, 0.35, 25.62], [6.39, 3.42, 25.81], [1.78, 3.95, 25.82], [5.35, 4.67, 27.95], [5.36, 0.04, 27.63], [2.86, 2.31, 27.53], [0.52, 1.43, 28.12], [7.27, 7.44, 6.57], [0.65, 9.62, 7.62], [5.38, 6.46, 7.58], [2.86, 10.8, 7.08], [3.72, 7.44, 9.1], [1.16, 6.83, 8.85], [3.93, 9.9, 9.1], [6.2, 10.91, 9.21], [2.78, 10.78, 11.13], [4.97, 6.64, 11.2], [7.42, 10.04, 11.18], [0.36, 7.55, 11.19], [6.31, 10.89, 13.21], [3.92, 10.02, 13.26], [1.45, 6.68, 13.26], [3.79, 7.48, 13.3], [7.28, 7.48, 15.29], [7.42, 10.02, 15.33], [4.94, 6.68, 15.33], [2.82, 10.89, 15.38], [3.84, 7.55, 17.37], [1.45, 6.68, 17.41], [3.92, 10.02, 17.41], [6.26, 10.82, 17.45], [2.77, 10.82, 19.45], [4.94, 6.68, 19.49], [7.42, 10.02, 19.49], [0.35, 7.55, 19.53], [6.31, 10.89, 21.53], [3.92, 10.02, 21.57], [1.45, 6.68, 21.57], [3.79, 7.48, 21.61], [7.26, 7.67, 23.59], [6.7, 10.55, 24.31], [4.96, 6.73, 23.66], [2.38, 10.74, 23.47], [3.88, 7.56, 25.72], [1.82, 6.25, 24.98], [2.53, 9.96, 25.86], [4.72, 11.25, 26.54], [0.93, 11.44, 28.1], [7.29, 8.45, 26.2], [5.08, 8.81, 27.73], [1.09, 6.6, 28.04], [5.23, 14.13, 6.57], [5.6, 16.3, 7.62], [3.34, 13.14, 7.58], [0.82, 17.48, 7.08], [1.68, 14.12, 9.1], [6.1, 13.51, 8.85], [1.89, 16.58, 9.1], [4.16, 17.59, 9.21], [7.73, 17.46, 11.13], [2.93, 13.32, 11.2], [5.38, 16.72, 11.18], [5.31, 14.23, 11.19], [4.27, 17.57, 13.21], [1.88, 16.7, 13.26], [6.4, 13.36, 13.26], [1.75, 14.16, 13.3], [5.24, 14.16, 15.29], [5.38, 16.7, 15.33], [2.9, 13.36, 15.33], [0.78, 17.57, 15.38], [1.8, 14.23, 17.37], [6.4, 13.36, 17.41], [1.88, 16.7, 17.41], [4.22, 17.5, 17.45], [7.72, 17.5, 19.45], [2.9, 13.36, 19.49], [5.38, 16.7, 19.49], [5.29, 14.23, 19.53], [4.27, 17.57, 21.53], [1.88, 16.7, 21.57], [6.4, 13.36, 21.57], [1.75, 14.16, 21.61], [5.23, 13.91, 23.69], [5.33, 16.37, 23.47], [2.89, 13.1, 23.51], [7.64, 17.46, 23.72], [1.8, 13.98, 25.58], [6.41, 13.09, 25.86], [1.97, 16.43, 25.51], [4.19, 17.43, 25.51], [1.44, 16.78, 28.04], [3.06, 13.15, 27.61], [3.98, 18.67, 27.68], [5.73, 14.8, 27.99], [0.99, 9.01, 39.51], [5.17, 9.47, 39.11], [3.8, 8.55, 39.11], [5.58, 7.34, 37.72], [2.86, 7.87, 37.79], [6.11, 10.15, 37.79], [0.99, 9.01, 36.14], [5.29, 9.57, 36.08], [3.68, 8.45, 36.08], [5.58, 7.34, 34.48], [2.9, 7.91, 34.48], [6.07, 10.12, 34.48], [1.0, 9.01, 32.8], [5.3, 9.57, 32.86], [3.68, 8.45, 32.85], [5.59, 7.31, 31.22], [2.86, 7.87, 31.14], [6.14, 10.16, 31.17], [3.2, 5.66, 29.27], [5.2, 9.47, 29.95], [3.81, 8.55, 29.84], [5.8, 12.35, 39.51], [2.99, 12.81, 39.11], [1.61, 11.89, 39.11], [3.39, 10.68, 37.72], [0.67, 11.21, 37.79], [3.93, 13.49, 37.79], [5.79, 12.35, 36.14], [3.11, 12.91, 36.08], [1.49, 11.79, 36.08], [3.39, 10.68, 34.48], [0.71, 11.25, 34.48], [3.89, 13.46, 34.48], [5.79, 12.35, 32.79], [3.12, 12.93, 32.87], [1.48, 11.78, 32.86], [3.39, 10.69, 31.22], [0.7, 11.23, 31.21], [3.9, 13.48, 31.19], [1.04, 9.02, 29.24], [3.01, 12.88, 29.82], [1.57, 11.88, 29.81], [3.61, 15.69, 39.51], [0.81, 16.15, 39.11], [6.41, 15.23, 39.11], [1.21, 14.02, 37.72], [5.47, 14.55, 37.79], [1.74, 16.83, 37.79], [3.61, 15.69, 36.14], [0.92, 16.25, 36.08], [6.3, 15.13, 36.08], [1.21, 14.02, 34.48], [5.51, 14.59, 34.48], [1.71, 16.8, 34.48], [3.61, 15.69, 32.82], [0.92, 16.25, 32.85], [6.28, 15.12, 32.85], [1.2, 14.01, 31.22], [5.49, 14.59, 31.18], [1.7, 16.79, 31.2], [5.64, 12.33, 29.17], [0.81, 16.17, 29.78], [6.35, 15.17, 29.75], [1.43, 19.03, 39.51], [5.61, 19.49, 39.11], [4.23, 18.57, 39.11], [6.01, 17.36, 37.72], [3.29, 17.89, 37.79], [5.68, 0.13, 37.79], [1.43, 19.03, 36.14], [5.72, 19.59, 36.08], [4.11, 18.47, 36.08], [6.01, 17.36, 34.48], [3.33, 17.93, 34.48], [5.64, 0.1, 34.48], [1.41, 19.03, 32.84], [5.73, 19.6, 32.87], [4.09, 18.45, 32.87], [5.98, 17.37, 31.22], [3.27, 17.9, 31.21], [5.66, 0.11, 31.2], [3.58, 15.65, 29.33], [5.64, 19.51, 29.79], [4.16, 18.55, 29.89], [5.36, 2.33, 39.51], [2.56, 2.79, 39.11], [1.18, 1.87, 39.11], [2.96, 0.66, 37.72], [0.24, 1.19, 37.79], [3.5, 3.47, 37.79], [5.36, 2.33, 36.14], [2.67, 2.89, 36.08], [1.06, 1.77, 36.08], [2.96, 0.66, 34.48], [0.28, 1.23, 34.48], [3.46, 3.44, 34.48], [5.36, 2.33, 32.84], [2.69, 2.92, 32.88], [1.04, 1.76, 32.87], [2.98, 0.66, 31.25], [0.27, 1.23, 31.25], [3.49, 3.46, 31.19], [1.4, 19.04, 29.47], [2.61, 2.83, 29.85], [1.13, 1.86, 29.87], [3.18, 5.67, 39.51], [0.37, 6.13, 39.11], [5.98, 5.21, 39.11], [0.78, 4.0, 37.72], [5.04, 4.53, 37.79], [1.31, 6.81, 37.79], [3.18, 5.67, 36.14], [0.49, 6.23, 36.08], [5.86, 5.11, 36.08], [0.78, 4.0, 34.48], [5.08, 4.57, 34.48], [1.27, 6.78, 34.48], [3.18, 5.68, 32.81], [0.51, 6.24, 32.85], [5.86, 5.11, 32.84], [0.81, 4.01, 31.25], [5.08, 4.54, 31.18], [1.3, 6.77, 31.17], [5.34, 2.41, 29.48], [0.44, 6.16, 29.75], [5.98, 5.14, 29.74]], "relaxed_positions_A": [[2.33, 0.76, 6.57], [2.69, 2.94, 7.62], [1.3, 19.82, 7.58], [4.9, 4.12, 7.08], [5.76, 0.76, 9.1], [3.2, 0.15, 8.85], [5.97, 3.22, 9.1], [1.25, 4.23, 9.21], [4.82, 4.1, 11.13], [0.89, 20.0, 11.2], [2.47, 3.36, 11.18], [2.4, 0.87, 11.19], [1.37, 4.21, 13.21], [5.96, 3.34, 13.26], [3.49, 0.0, 13.26], [5.83, 0.8, 13.3], [2.34, 0.8, 15.29], [2.47, 3.34, 15.33], [6.98, 0.0, 15.33], [4.86, 4.21, 15.38], [5.88, 0.87, 17.37], [3.49, 0.0, 17.41], [5.96, 3.34, 17.41], [1.32, 4.14, 17.45], [4.81, 4.14, 19.45], [6.98, 0.0, 19.49], [2.47, 3.34, 19.49], [2.39, 0.87, 19.53], [1.37, 4.21, 21.53], [5.96, 3.34, 21.57], [3.49, 0.0, 21.57], [5.83, 0.8, 21.61], [2.27, 0.97, 23.44], [2.78, 3.57, 23.49], [0.92, 19.94, 23.55], [5.16, 4.29, 23.82], [5.79, 1.02, 25.32], [3.27, 0.31, 25.61], [6.38, 3.43, 25.84], [1.78, 3.93, 25.79], [5.33, 4.69, 27.93], [5.41, 0.0, 27.62], [2.87, 2.28, 27.51], [0.5, 1.44, 28.12], [7.27, 7.44, 6.57], [0.65, 9.62, 7.62], [5.38, 6.46, 7.58], [2.86, 10.8, 7.08], [3.72, 7.44, 9.1], [1.16, 6.83, 8.85], [3.93, 9.9, 9.1], [6.2, 10.91, 9.21], [2.78, 10.78, 11.13], [4.97, 6.64, 11.2], [7.42, 10.04, 11.18], [0.36, 7.55, 11.19], [6.31, 10.89, 13.21], [3.92, 10.02, 13.26], [1.45, 6.68, 13.26], [3.79, 7.48, 13.3], [7.28, 7.48, 15.29], [7.42, 10.02, 15.33], [4.94, 6.68, 15.33], [2.82, 10.89, 15.38], [3.84, 7.55, 17.37], [1.45, 6.68, 17.41], [3.92, 10.02, 17.41], [6.26, 10.82, 17.45], [2.77, 10.82, 19.45], [4.94, 6.68, 19.49], [7.42, 10.02, 19.49], [0.35, 7.55, 19.53], [6.31, 10.89, 21.53], [3.92, 10.02, 21.57], [1.45, 6.68, 21.57], [3.79, 7.48, 21.61], [7.3, 7.69, 23.57], [6.8, 10.54, 24.29], [4.99, 6.76, 23.68], [2.4, 10.77, 23.47], [3.87, 7.58, 25.72], [1.73, 6.27, 25.08], [2.54, 9.98, 25.88], [4.68, 11.33, 26.55], [0.85, 11.46, 28.11], [7.32, 8.46, 26.24], [5.08, 8.92, 27.66], [1.11, 6.6, 28.05], [5.23, 14.13, 6.57], [5.6, 16.3, 7.62], [3.34, 13.14, 7.58], [0.82, 17.48, 7.08], [1.68, 14.12, 9.1], [6.1, 13.51, 8.85], [1.89, 16.58, 9.1], [4.16, 17.59, 9.21], [7.73, 17.46, 11.13], [2.93, 13.32, 11.2], [5.38, 16.72, 11.18], [5.31, 14.23, 11.19], [4.27, 17.57, 13.21], [1.88, 16.7, 13.26], [6.4, 13.36, 13.26], [1.75, 14.16, 13.3], [5.24, 14.16, 15.29], [5.38, 16.7, 15.33], [2.9, 13.36, 15.33], [0.78, 17.57, 15.38], [1.8, 14.23, 17.37], [6.4, 13.36, 17.41], [1.88, 16.7, 17.41], [4.22, 17.5, 17.45], [7.72, 17.5, 19.45], [2.9, 13.36, 19.49], [5.38, 16.7, 19.49], [5.29, 14.23, 19.53], [4.27, 17.57, 21.53], [1.88, 16.7, 21.57], [6.4, 13.36, 21.57], [1.75, 14.16, 21.61], [5.26, 13.93, 23.7], [5.36, 16.4, 23.5], [2.91, 13.13, 23.53], [7.66, 17.49, 23.71], [1.8, 14.02, 25.58], [6.47, 13.02, 25.88], [1.97, 16.47, 25.54], [4.17, 17.54, 25.48], [1.41, 16.82, 28.03], [3.02, 13.19, 27.6], [4.02, 18.68, 27.71], [5.73, 14.84, 27.98], [0.99, 9.01, 39.51], [5.17, 9.47, 39.11], [3.79, 8.55, 39.12], [5.57, 7.34, 37.73], [2.85, 7.87, 37.79], [6.1, 10.15, 37.79], [0.99, 9.01, 36.14], [5.28, 9.57, 36.08], [3.67, 8.45, 36.08], [5.57, 7.34, 34.48], [2.89, 7.9, 34.48], [6.07, 10.12, 34.48], [0.99, 9.0, 32.81], [5.27, 9.57, 32.86], [3.67, 8.45, 32.85], [5.58, 7.28, 31.24], [2.84, 7.87, 31.18], [6.14, 10.16, 31.19], [3.19, 5.62, 29.31], [5.18, 9.43, 29.97], [3.8, 8.55, 29.89], [5.79, 12.35, 39.51], [2.98, 12.81, 39.11], [1.6, 11.89, 39.12], [3.39, 10.68, 37.73], [0.67, 11.21, 37.79], [3.92, 13.49, 37.79], [5.79, 12.35, 36.14], [3.1, 12.91, 36.08], [1.49, 11.79, 36.08], [3.38, 10.68, 34.48], [0.7, 11.24, 34.48], [3.88, 13.46, 34.48], [5.78, 12.36, 32.8], [3.11, 12.92, 32.87], [1.47, 11.78, 32.87], [3.36, 10.72, 31.23], [0.69, 11.23, 31.23], [3.88, 13.48, 31.21], [1.03, 9.03, 29.25], [2.98, 12.9, 29.83], [1.54, 11.89, 29.81], [3.6, 15.69, 39.51], [0.8, 16.15, 39.11], [6.4, 15.23, 39.12], [1.2, 14.02, 37.73], [5.47, 14.55, 37.79], [1.74, 16.83, 37.79], [3.6, 15.69, 36.14], [0.91, 16.25, 36.08], [6.29, 15.13, 36.08], [1.2, 14.02, 34.48], [5.5, 14.58, 34.48], [1.7, 16.8, 34.48], [3.6, 15.69, 32.83], [0.91, 16.25, 32.85], [6.27, 15.13, 32.85], [1.18, 14.03, 31.24], [5.47, 14.6, 31.19], [1.7, 16.8, 31.2], [5.6, 12.42, 29.2], [0.81, 16.18, 29.79], [6.34, 15.19, 29.75], [1.42, 19.03, 39.51], [5.6, 19.49, 39.11], [4.22, 18.57, 39.12], [6.0, 17.36, 37.73], [3.28, 17.89, 37.79], [5.67, 0.13, 37.79], [1.42, 19.03, 36.14], [5.72, 19.59, 36.08], [4.1, 18.47, 36.08], [6.0, 17.36, 34.48], [3.32, 17.92, 34.48], [5.63, 0.1, 34.48], [1.41, 19.03, 32.86], [5.73, 19.59, 32.88], [4.08, 18.44, 32.88], [5.98, 17.36, 31.25], [3.26, 17.9, 31.24], [5.66, 0.1, 31.23], [3.57, 15.64, 29.35], [5.63, 19.53, 29.81], [4.16, 18.58, 29.92], [5.35, 2.33, 39.51], [2.55, 2.79, 39.11], [1.17, 1.87, 39.12], [2.95, 0.66, 37.73], [0.23, 1.19, 37.79], [3.49, 3.47, 37.79], [5.35, 2.33, 36.14], [2.67, 2.89, 36.08], [1.05, 1.77, 36.08], [2.95, 0.66, 34.48], [0.27, 1.22, 34.48], [3.45, 3.44, 34.48], [5.36, 2.33, 32.85], [2.68, 2.91, 32.88], [1.04, 1.76, 32.88], [2.97, 0.67, 31.29], [0.26, 1.23, 31.27], [3.49, 3.44, 31.22], [1.41, 19.04, 29.49], [2.6, 2.81, 29.85], [1.13, 1.84, 29.87], [3.17, 5.67, 39.51], [0.37, 6.13, 39.11], [5.97, 5.21, 39.12], [0.77, 4.0, 37.73], [5.03, 4.53, 37.79], [1.3, 6.81, 37.79], [3.17, 5.67, 36.14], [0.48, 6.23, 36.08], [5.86, 5.11, 36.08], [0.77, 4.0, 34.48], [5.07, 4.56, 34.48], [1.26, 6.78, 34.48], [3.17, 5.67, 32.82], [0.5, 6.23, 32.86], [5.85, 5.1, 32.85], [0.79, 4.01, 31.26], [5.07, 4.54, 31.19], [1.28, 6.77, 31.19], [5.35, 2.41, 29.48], [0.43, 6.15, 29.76], [5.97, 5.13, 29.74]], "largest_force_eV_per_A": 0.035}, "notes_on_the_results": {"warnings": ["The Fermi level has reached r²SCAN's own conduction band, whose carriers hold it back, so the barriers are less sure. The edges are read just behind the relaxed atoms.", "The joined cell has rearranged, moving an atom of Ag in AgInS₂ by 3.3 Å, and another search could end elsewhere.", "The crystals have begun to react or mix, and the values include that. These atoms have lost at least half of their shortest bonds to their own crystal, and are bonded to the other: 1 S of AgInS₂ (from Ag to B), 1 S of AgInS₂ (from In to B) and 1 In of AgInS₂ (from S to B)."]}, "run_times": ["structure search with the learned potential PET-MAD and D3 (258 atoms): 658 s on 16 vCPUs (AMD EPYC).", "r²SCAN+rVV10 potentials and edges of a bulk crystal in our DFT code (8 atoms): 7 s on 16 vCPUs (AMD EPYC).", "HSE06 band edges of a bulk crystal in our DFT code (8 atoms): 20 s on 16 vCPUs (AMD EPYC).", "r²SCAN+rVV10 relaxation of a slab in our DFT code, 3 runs (126 to 258 atoms): 89 to 1,651 s each on 16 vCPUs (Intel Xeon).", "r²SCAN+rVV10 single point of a slab in our DFT code (258 atoms): 439 s on 60 vCPUs (Intel Xeon).", "r²SCAN+rVV10 single point of a slab in our DFT code, 2 runs (126 to 132 atoms): 183 to 367 s each on 16 vCPUs (Intel Xeon)."]}